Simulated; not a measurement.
{"series": "Ordered monolayers: R–SO₃H → RSO₃* + H*; bare β-Ga₂O₃(010), rebuilt into ridges; 4.37 molecules per nm²", "what_changes": "the tail", "about": "These values are gathered from the members' own records, and the series may have further members that aren't given here. A pair of members is compared in the methods that have both. The methods disagree on it if two put it in opposite orders, each by more than any stated margin, and it's otherwise too close to tell if one is within that margin. Signs are counted likewise. A percentage is null where the mean size is within the margin. Agreement between methods doesn't show that they're right.", "quantities": [{"quantity": "the energy of the equation, per molecule, in eV", "methods_and_checks": ["Plane-wave PAW DFT in VASP 6.6.1, at 0 K with no vibrations. rev-vdW-DF2 relaxed the structures, and r²SCAN+rVV10, optB88-vdW and BEEF-vdW are single points on those. These calculations missed our marks against measured monolayers, as their changes of work function are off by 69 to 87%, mostly too negative, and their energies are unchecked. A second, harder search of 55 random layers found a packing over 0.1 eV lower for 3 of them, by up to 0.3 eV (16%). It moved their changes of work function, which depend strongly on the packing, by about 0.14 eV (12%) on average, and by up to 1.6 eV."], "members": [{"member": "R = butyl", "rev-vdW-DF2": -2.5, "r²SCAN+rVV10": -2.89, "optB88-vdW": -2.8}, {"member": "R = phenyl", "rev-vdW-DF2": -2.39, "r²SCAN+rVV10": -2.78, "optB88-vdW": -2.7}, {"member": "R = octyl", "note": "One of the face's Ga has moved by 0.8 Å under the layer, and the values include that change of the face.", "rev-vdW-DF2": -2.8, "r²SCAN+rVV10": -3.13, "optB88-vdW": -3.21, "BEEF-vdW": -2.41}, {"member": "R = dodecyl", "note": "One of the face's Ga has moved by 0.8 Å under the layer, and the values include that change of the face.", "rev-vdW-DF2": -3.12, "r²SCAN+rVV10": -3.43, "optB88-vdW": -3.66, "BEEF-vdW": -2.71}, {"member": "R = octadecyl", "rev-vdW-DF2": -3.6, "r²SCAN+rVV10": -3.93, "optB88-vdW": -4.37, "BEEF-vdW": -3.04}]}, {"quantity": "the change of work function, in eV", "methods_and_checks": ["Plane-wave PAW DFT in VASP 6.6.1, at 0 K with no vibrations. rev-vdW-DF2 relaxed the structures, and r²SCAN+rVV10, optB88-vdW and BEEF-vdW are single points on those. These calculations missed our marks against measured monolayers, as their changes of work function are off by 69 to 87%, mostly too negative, and their energies are unchecked. A second, harder search of 55 random layers found a packing over 0.1 eV lower for 3 of them, by up to 0.3 eV (16%). It moved their changes of work function, which depend strongly on the packing, by about 0.14 eV (12%) on average, and by up to 1.6 eV."], "members": [{"member": "R = butyl", "rev-vdW-DF2": -2.19, "r²SCAN+rVV10": -2.22, "optB88-vdW": -2.19, "BEEF-vdW": -2.14}, {"member": "R = phenyl", "rev-vdW-DF2": -2.95, "r²SCAN+rVV10": -3.0, "optB88-vdW": -2.96, "BEEF-vdW": -2.88}, {"member": "R = octyl", "note": "One of the face's Ga has moved by 0.8 Å under the layer, and the values include that change of the face.", "r²SCAN+rVV10": -2.04, "BEEF-vdW": -1.94}, {"member": "R = dodecyl", "note": "One of the face's Ga has moved by 0.8 Å under the layer, and the values include that change of the face.", "rev-vdW-DF2": -2.0, "optB88-vdW": -2.0}, {"member": "R = octadecyl", "rev-vdW-DF2": -2.15, "r²SCAN+rVV10": -2.18, "optB88-vdW": -2.15, "BEEF-vdW": -2.1}]}]}